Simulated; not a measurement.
{"property": "ideal tensile strength", "host": "Zr", "host_structure": "hcp", "load": "tension along [1 0 -1 0]", "series": ["Ideal strengths of hcp Zr", "The ideal strength of hcp crystals in tension along [1 0 -1 0]"], "definition": "The crystal is stretched along [1 0 -1 0], which is z, with its atoms and the other five stresses relaxed. The x axis is along [-1 2 -1 0]. The ideal strength is the first peak of the true stress against the engineering strain, along a path that keeps the cell's periodicity and the symmetry that the load leaves. It is an upper bound for a crystal with no defects, and real ones usually fail far below it.", "method": "r²SCAN, PBEsol and RPBE each relaxed the crystal and followed its own path, in VASP 6.6.1 (a patched build), in a cell of 2 atoms with 8,232 k-points and Methfessel–Paxton smearing of 0.16 eV. All values are from plane waves to 600 eV and the PAW dataset Zr_sv_GW. Stresses were corrected for the basis's Pulay stress. An optimiser of ours relaxed whatever the load's symmetry leaves free, until what was left should change the stress by about 1% or 0.02 GPa, though a point, even the peak, can be some 6% high where the crystal is about to give way. The highest point was then nudged, within that symmetry, and relaxed again more tightly. A fall of under 2% or 0.12 GPa isn't counted as a peak. The peak is the highest calculated point, so its strain can be off by half a step, and its stress can be about 2% low. The runs had no spin, and at the highest stress a start from parallel moments found no lower state. r²SCAN's path was tested near its highest stress, and further back if it was unstable there. The test took the phonons by finite displacements (Phonopy), at the 16 wavevectors of a supercell of 32 atoms with 108 k-points, and long waves in every direction from the elastic constants under that stress. It misses instabilities at other wavevectors, and any that has healed by that strain. Wavevectors are in the conventional cell's reciprocal vectors. There is no spin–orbit coupling, zero-point motion or temperature.", "known_errors": "On the cases calculated so far, the main method missed its check against published measurements, most of them taken from abstracts or at second hand: the limit in tension should be at least the strength of the best whiskers, nanowires and sheets, and was 2.4 times that at the median of 31 axes. But it was over 10% below in 5, mostly fcc metals along [1 1 0], whose measurements are themselves doubtful. Over all, the order was right in 84% of the pairs whose measurements differ by over 30%. In a sample of cases, a finer k-mesh with less smearing moved most peaks by under 1%, but several metals' by up to 7%. Where a curve pauses, the mesh can also decide whether that pause counts as the first peak, and so change the value severalfold. Single points in a second code, our DFT code, on the same structures gave most peak stresses within 2%, and all over 1 GPa within 6%. A metal's first slope is less certain than its peak. ", "peak_stress_GPa": {"r2SCAN": 10.8, "PBEsol": 10.4, "RPBE": 9.74}, "agreement": "The methods span 1.06 GPa, or 10% of their mean size.", "strain_at_the_peak_percent": {"r2SCAN": 21.1, "PBEsol": 21.3, "RPBE": 21.5}, "how_the_path_ends": {"r2SCAN, PBEsol and RPBE": "The stress passes through a smooth peak."}, "earlier_instability": "In r²SCAN the path becomes unstable at about 4.8% strain and 4.85 GPa, which is 45% of its highest stress, by a soft phonon at q = (0.625, -0.25, 0.5). Beyond that the crystal would leave this path. It may fail there, or turn into a less symmetric form that carries more, which wasn't followed.", "peak_stress_over_modulus_under_this_load_r2SCAN": 0.094, "unstrained_crystal": {"space_group": "P6_3/mmc (194)", "conventional_cell_to_which_the_indices_refer": {"r2SCAN": {"a_ang": 3.246, "c_ang": 5.153, "gamma": 120.0}, "PBEsol": {"a_ang": 3.187, "c_ang": 5.115, "gamma": 120.0}, "RPBE": {"a_ang": 3.262, "c_ang": 5.205, "gamma": 120.0}}, "modulus_under_this_load_from_the_elastic_constants_r2SCAN_GPa": 116, "the_same_from_a_parabola_through_the_path's_first_three_points_r2SCAN_GPa": 113, "structure_r2SCAN": {"cell_ang": [[-1.623, 0.0, 2.811], [3.246, 0.0, 0.0], [0.0, 5.153, 0.0]], "atoms_ang": ["Zr 1.623 1.288 0.937", "Zr 0.000 3.864 1.874"]}}, "path_r2SCAN": {"columns": ["strain_percent", "stress_GPa", "energy_meV_per_atom", "volume_change_percent", "strain_along_x_percent", "strain_along_y_percent", "the_Zr–Zr_bond_that_stretches_most_ang"], "rows": ["0.0 | 0.0 | 0.0 | 0.0 | 0.0 | 0.0 | 3.246", "1.0 | 1.12 | 0.8 | 0.4 | -0.3 | -0.3 | 3.268", "2.5 | 2.74 | 5.0 | 1.0 | -0.8 | -0.7 | 3.301", "5.0 | 5.08 | 19.2 | 1.9 | -1.5 | -1.5 | 3.357", "7.5 | 6.73 | 40.3 | 2.6 | -2.1 | -2.5 | 3.414", "10.0 | 7.52 | 65.0 | 3.0 | -2.6 | -3.9 | 3.473", "12.5 | 8.45 | 92.1 | 3.5 | -2.9 | -5.3 | 3.533", "15.0 | 9.49 | 122.1 | 4.1 | -3.2 | -6.6 | 3.595", "17.5 | 10.3 | 154.9 | 4.7 | -3.3 | -7.9 | 3.657", "20.0 | 10.8 | 189.3 | 5.3 | -3.3 | -9.3 | 3.721", "21.1 | 10.8 | 204.6 | 5.4 | -3.2 | -10.0 | 3.749", "22.5 | 10.8 | 223.8 | 5.6 | -3.1 | -11.0 | 3.786", "25.0 | 9.69 | 255.6 | 5.2 | -2.8 | -13.5 | 3.852"]}, "tests_of_stability_r2SCAN": {"columns": ["strain_percent", "lowest_phonon", "stiffness_of_the_softest_long_wave_GPa"], "rows": ["2.5 | 1.17 THz at q = (0.625, -0.25, 0.5) | 31.2", "5.0 | 0.38i THz at q = (0.625, -0.25, 0.5) | 28.8", "7.5 | 1.31i THz at q = (0.625, -0.25, 0.5) | 3.8", "12.5 | 1.31i THz at q = (0.625, -0.25, 0.5) | -42.5", "20.0 | 1.86i THz at q = (0.625, -0.25, 0.5) | -74.6"]}, "path_PBEsol_strain_percent_and_stress_GPa": "0.0 0.0; 1.0 1.0; 2.5 2.41; 5.0 4.56; 7.5 5.65; 10.0 6.34; 12.5 7.58; 15.0 8.82; 17.5 9.76; 20.0 10.3; 21.3 10.4; 22.5 10.4; 23.1 10.2; 23.8 9.73; 25.0 9.52", "path_RPBE_strain_percent_and_stress_GPa": "0.0 0.0; 1.0 0.94; 2.5 2.46; 5.0 4.59; 7.5 5.89; 10.0 6.52; 12.5 7.47; 15.0 8.48; 17.5 9.22; 20.0 9.73; 21.5 9.74; 22.5 9.72; 23.8 9.6; 25.0 9.09", "at_the_highest_stress_r2SCAN": {"space_group": "Cmcm (63)", "stresses_xx_yy_zz_yz_xz_xy_GPa_tension_positive": [0.01, 0.0, 10.8, 0.0, 0.0, 0.0], "bonds_in_the_cell_with_their_lengths_unstrained_and_here_ang": ["4 Zr–Zr: 3.25 to 3.75", "2 Zr–Zr: 3.19 to 3.11", "4 Zr–Zr: 3.19 to 3.10", "2 Zr–Zr: 3.25 to 3.14"], "structure": {"cell_ang": [[-1.571, 0.0, 3.405], [3.141, 0.0, 0.0], [0.0, 4.636, 0.0]], "atoms_ang": ["Zr 1.571 1.159 1.035", "Zr 0.000 3.477 2.370"]}}, "run_times": ["r²SCAN relaxation of the crystal, in VASP (2 atoms): 543 s on 16 vCPUs (AMD EPYC).", "r²SCAN relaxations along the path, in VASP, 4 runs (2 atoms): 354 to 1,479 s each on 16 vCPUs (AMD EPYC, Intel Xeon).", "r²SCAN single point at the peak, and a trial of moments, in VASP (2 atoms): 703 s on 16 vCPUs (Intel Xeon).", "r²SCAN phonons and stiffness of the unstrained crystal, in VASP (36 atoms): 6,465 s on 32 vCPUs (AMD EPYC).", "r²SCAN phonons and stiffness of the strained crystal, in VASP, 5 runs (32 atoms): 4,947 to 6,700 s each on 32 vCPUs (AMD EPYC, Intel Xeon).", "PBEsol relaxation of the crystal, in VASP (2 atoms): 96 s on 16 vCPUs (Intel Xeon).", "PBEsol relaxations along the path, in VASP, 2 runs (2 atoms): 206 to 1,266 s each on 16 vCPUs (AMD EPYC, Intel Xeon).", "RPBE relaxation of the crystal, in VASP (2 atoms): 95 s on 16 vCPUs (AMD EPYC).", "RPBE relaxations along the path, in VASP, 2 runs (2 atoms): 517 to 1,281 s each on 16 vCPUs (AMD EPYC)."]}